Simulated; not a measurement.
{"formula": "Cs3PO3S", "space_group": "P2_1/m", "property": "band gap", "method": {"name": "HSE06, without phonons or spin–orbit coupling, but for the values that name the coupling", "program": "dft", "known_error": "In our tests on crystals other than halides to which it gave 4 to 6 eV, HSE06 missed 14 measured band gaps by 0.4 eV on average, nearly always too narrow, and 28 edges of absorption by as much, either way."}, "structure": {"cell": {"a": 6.788, "b": 6.281, "c": 9.423, "beta": 98.58}, "sites": [["Cs", "2e", 0.1808, 0.25, 0.027], ["Cs", "2e", 0.2465, 0.25, 0.5065], ["Cs", "2e", 0.712, 0.25, 0.241], ["P", "2e", 0.8213, 0.25, 0.7081], ["O", "2e", 0.7163, 0.25, 0.5522], ["O", "4f", 0.0515, 0.5485, 0.2578], ["S", "2e", 0.6015, 0.25, 0.8449]], "relaxed_in": "r²SCAN", "starting_structure": "a guess, made by putting other elements into another crystal's structure, and relaxing or resizing it with learned potentials"}, "values": {"band_gap_eV": 5.03, "gap_type": "direct", "valence_top_at": "Γ", "conduction_bottom_at": "Γ", "least_direct_gap_eV": 5.03, "band_gap_with_spin_orbit_eV": 5.03}, "ground_state": {"method": "r²SCAN", "program": "dft", "energy_above_hull_meV_per_atom": 0, "band_gap_eV": 4.45, "magnetic_order": "none"}, "notes_on_the_results": {"notes": ["Spin–orbit coupling doesn't change the gap in r²SCAN on this structure, and so is taken not to change HSE06's."]}, "run_times": {"this_property": ["HSE06 single point with band energies (16 atoms, 18 k-points, bands at 9 k-points): 17 s on 16 vCPUs (AMD EPYC).", "r²SCAN+SOC single point with band energies (16 atoms, 24 k-points, with a search for the band edges over many further k-points): 18 s on 16 vCPUs (AMD EPYC).", "Together these used 9.3 vCPU-minutes.", "Of these, the runs added for a study of the band edges with spin–orbit coupling (methods run: r²SCAN+SOC) used 4.8 vCPU-minutes.", "A calculation may also rest on runs that weren't added for it."]}}